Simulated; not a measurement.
{"formula": "SrScO(BO3)", "space_group": "Pnma", "property": "orbital make-up of the electronic states", "method": {"name": "r²SCAN, with Löwdin's projections of the states", "program": "our DFT code", "known_error": "In our tests on 61 crystals, our DFT code and VASP agreed within 0.05 eV on a centre and 1 point on a share nine times in ten, but another choice of orbitals often changes a share by 10 to 60% of itself, and typically moves a centre by 0.1 eV, or by 0.3 for an early metal's d and 0.7 for a metal's p."}, "notes": ["Our DFT code projects the states on free atoms' orbitals, made orthogonal by Löwdin's method, and our own script averages over energy, so counts and shares are approximate.", "A shell's centre is the mean energy of the middle 80% of its filled states, over all its element's atoms, and its marks are the means around their 10% and 90% points. Its count includes its share of the bonds, so a formally empty shell has one too.", "What a shell has below the lowest energy that is counted, as in the 2s bands of N, O and F, is left out, so its count can be short.", "Energies are from the valence-band top, and states are counted down to −12 eV. A shell may have gaps between its marks, so its centre is a mean and needn't be a level. Weight in a distant band can pull a mark far out, and the centre too.", "The shares of the highest filled and the lowest empty state are means over any states that are degenerate with them. Those within 0.3 eV can differ, since a flatter band nearby can outweigh that state.", "The rest of the states lies in shells that aren't named, such as most elements' outer s, or in no orbital, as between the atoms. Most metals' empty p shells aren't projected on, so their neighbours' counts and shares take in part of that weight.", "The empty d shell of Sr is projected on for the shares, and not for the counts.", "The d shells of Sr and Sc are wide enough to take in part of the neighbours' states, so their weight in the filled states can be too high.", "The remaining notes are on the crystal's structure and ground state.", "The gap in r²SCAN is typically 20 to 30% too narrow, by our tests."], "structure": {"cell": {"a": 10.746, "b": 3.389, "c": 9.623}, "sites": [["Sr", "4c", 0.0913, 0.25, 0.1544], ["Sc", "4c", 0.11, 0.25, 0.5596], ["B", "4c", 0.1954, 0.25, 0.8595], ["O", "4c", -0.007, 0.25, 0.3878], ["O", "4c", 0.0704, 0.25, 0.8845], ["O", "4c", 0.2435, 0.25, 0.7264], ["O", "4c", 0.2759, 0.25, 0.9734]], "relaxed_in": "r²SCAN", "starting_structure": "a guess, made by putting other elements into a known structure and scaling its cell"}, "values": {"filled_shells": {"Sc 3d": {"electrons_per_atom": 1.1, "centre_eV": -2.45, "lower_mark_eV": -4.8, "upper_mark_eV": -1.2}, "B 2p": {"electrons_per_atom": 1.0, "centre_eV": -4.22, "lower_mark_eV": -4.8, "upper_mark_eV": -3.0}, "O 2p": {"electrons_per_atom": 5.0, "centre_eV": -2.31, "lower_mark_eV": -5.0, "upper_mark_eV": -0.6}}, "shares_within_0.3_eV_of_the_valence_band_top_percent": {"O 2p": 95, "Sr 4d": 2, "Sc 3d": 1, "the rest": 2}, "shares_within_0.3_eV_of_the_conduction_band_bottom_percent": {"Sc 3d": 82, "O 2p": 6, "Sr 4d": 6, "B 2p": 1, "the rest": 6}, "shares_of_the_highest_filled_state_percent": {"O 2p": 97, "Sc 3d": 1, "the rest": 2}, "shares_of_the_lowest_empty_state_percent": {"Sc 3d": 68, "Sr 4d": 17, "O 2p": 8, "the rest": 7}}, "ground_state": {"method": "r²SCAN", "program": "our DFT code", "energy_above_hull_meV_per_atom": 31, "magnetic_order": "none"}, "run_times": {"this_property": ["Our DFT code, r²SCAN single point with density of states, 2 runs (28 atoms, 72 k-points, 576-point k-mesh for the density of states): 48 to 55 s each on 16 vCPUs (AMD EPYC).", "Of these, the runs added for the analysis of the shells (methods run: r²SCAN) used 15 vCPU-minutes.", "Of these, the runs added for the analysis of the band edges (methods run: r²SCAN) used 13 vCPU-minutes.", "A calculation may also rest on runs that weren't added for it."]}}